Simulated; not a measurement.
{"title": "F dissolved in β-W, between its sites and at its vacancies", "series": ["F in elemental metals, at vacancies", "F in elemental metals, between the sites", "Light impurities in β-W, at vacancies", "Light impurities in β-W, between the sites"], "method": "Plane-wave PAW DFT in VASP 6.6.1, in a neutral periodic cell of the ideal crystal, of fixed size, with no spin–orbit coupling. The supercells have no spin, though PBEsol tested the guest's main structures for a moment. The learned potentials PET-MAD-S 1.6 and PET-OMAD-S 1.0 proposed structures and shaped the optimiser's steps, and give none of the values. r²SCAN relaxed them with quicker settings: a coarse 2×2×2 k-mesh, a smearing of 0.2 eV, a cutoff of 400 eV, and softer PAW datasets, some with fewer semicore shells. Those also gave the guest's force constants, by central differences with the host held still. Its final energies are single points at 500 eV, with the recommended or harder datasets, on a 4×4×4 mesh in the coarse mesh's density (Harris's energy), extrapolated from a smearing of 0.1 eV to none. For those each structure was given any symmetry that it had within 0.1 Å, and stretched to those datasets' lattice, which was relaxed at 800 eV. r²SCAN+rVV10, PBEsol and RPBE gave single points at those structures on the coarse mesh, stretched to each one's own lattice (for r²SCAN+rVV10 only to first order, by the pressure), and take r²SCAN's correction for the mesh and its force constants. Each relaxed its own gases and elements.", "search": "Each potential relaxed the guest from starts all over the crystal and within 2.8 Å of each vacancy, and shook the lowest forms. r²SCAN screened the unlike low ones by single points, and relaxed the likeliest. A lower form can be missed, and the guest meets no other defect or guest. Twenty random cases were searched again, harder and from another seed but with the same potentials. They gave no lower interstitial, and one trap that was 0.04 eV lower. ", "definitions": "A solution energy is that of putting one guest atom in the crystal, in the lowest form found, and is positive where that costs energy. It's static unless it has the zero-point energies, of the guest and the gas alone. At a vacancy the guest may take the empty site or lie beside it, and the removed atom joins the host. A binding energy is that gained when an interstitial guest meets a vacancy that is already there. A solubility is the guests per host atom in equilibrium with 1 bar of each named gas, for an ideal gas and guests that don't meet. Above about −2 it only says how far the guest's activity must fall for the solution to be dilute, and any compound that the guest forms with the host would cap it. Values at a temperature count the guest's own harmonic vibrations and its equivalent places, but not the host's vibrations, expansion, melting or changes of phase, which can be worth a decade or two. A relaxation volume is the defect's swelling of the crystal at a fixed shape: the rise in the cell's pressure times its volume, over the bulk modulus for an even scaling of the perfect crystal. A free crystal's can differ much where the crystal is anisotropic or its atoms shift under pressure, and a small one even in sign. The strain energy is roughly what the even swelling would release, and hasn't been taken off.", "known_errors": "We found no sound measurement for this sort of guest and host, so these values are unchecked. In tests, a still finer mesh moved solution and binding energies by up to 0.07 eV (6%) in eight cases, harder datasets at 600 eV by up to 0.04 eV (1%) in six, and a self-consistent density moved five solution energies by up to 0.03 eV (1%). Seventeen metals' vacancies were within 3% of a second program's. The fine mesh's own correction can be 0.6 eV (20 to 60%), so the other methods, which borrow it, aren't wholly independent. The cell's size wasn't tested. Relaxation volumes come from the coarse mesh, and were up to 12% off for five interstitials, and probably about 20% for copper's vacancy, though one doubtful test gave 50%.", "host": {"name": "β-W", "structure": "A15 (the β phase)", "space_group": "Pm-3n (223)", "r²SCAN lattice constants, Å": [5.061, 5.061, 5.061], "r²SCAN bulk modulus, under a uniform stretch with no relaxation, GPa": 316, "supercell": "128 sites, about 14 Å or more from their images"}, "forms": {"as an interstitial": {"solution energy, eV": {"from F₂ gas": {"static": {"r²SCAN": 2.01, "r²SCAN+rVV10": 1.93, "PBEsol": 2.04, "RPBE": 2.52}, "with zero-point energies": {"r²SCAN": 2.06, "r²SCAN+rVV10": 1.98, "PBEsol": 2.08, "RPBE": 2.57}}, "from HF, leaving H₂": {"static": {"r²SCAN": 4.84, "r²SCAN+rVV10": 4.75, "PBEsol": 4.84, "RPBE": 5.22}, "with zero-point energies": {"r²SCAN": 4.8, "r²SCAN+rVV10": 4.71, "PBEsol": 4.8, "RPBE": 5.18}}}, "agreement": "r²SCAN, r²SCAN+rVV10, PBEsol and RPBE put the static solution energy from F₂ gas from 1.93 to 2.52 eV, a spread of 29% of r²SCAN's value.", "log₁₀ of the solubility in this form": {"under F₂": {"100 °C": {"r²SCAN": -32.1, "r²SCAN+rVV10": -31.0, "PBEsol": -32.5, "RPBE": -39.0}, "400 °C": {"r²SCAN": -19.8, "r²SCAN+rVV10": -19.2, "PBEsol": -20.0, "RPBE": -23.6}, "800 °C": {"r²SCAN": -14.0, "r²SCAN+rVV10": -13.6, "PBEsol": -14.1, "RPBE": -16.4}}, "under HF and H₂": {"100 °C": {"r²SCAN": -69.5, "r²SCAN+rVV10": -68.4, "PBEsol": -69.6, "RPBE": -74.7}, "400 °C": {"r²SCAN": -40.7, "r²SCAN+rVV10": -40.0, "PBEsol": -40.7, "RPBE": -43.6}, "800 °C": {"r²SCAN": -27.2, "r²SCAN+rVV10": -26.8, "PBEsol": -27.2, "RPBE": -29.0}}}, "r²SCAN's lowest form": {"form": "The guest lies 1.79 Å from the nearest site, which is one of W.", "guest's nearest atoms' distances, Å": {"W": [2.08, 2.08, 2.08, 2.21, 2.21]}, "guest's Bader charge, e": -0.84, "guest's Bader volume, Å³": 7.0, "quanta of the guest's vibrations, meV": [30, 60, 60], "relaxation volume, Å³": 8.5, "strain energy of the fixed cell, eV": 0.03, "atoms around the guest (x y z from it, Å)": "W 0.00 -1.47 -1.47; W 1.47 0.00 1.47; W -1.47 1.47 0.00; W -1.28 -1.28 1.28; W 1.28 1.28 -1.28; W -2.55 -1.28 -1.28; W -1.28 1.28 2.55; W 1.28 -2.55 1.28; W 2.55 -1.28 -1.28; W -1.28 1.28 -2.55; W 1.28 2.55 1.28"}}, "at a vacancy": {"site": "W has 2 kinds of site, and its lowest vacancy found is on the Wyckoff site 6c with or without the guest.", "lone vacancy's formation energy, eV": {"r²SCAN": 3.78, "r²SCAN+rVV10": 3.92, "PBEsol": 3.84, "RPBE": 3.53}, "solution energy, with the making of the vacancy, eV": {"from F₂ gas": {"static": {"r²SCAN": 2.43, "r²SCAN+rVV10": 2.45, "PBEsol": 2.54, "RPBE": 2.7}, "with zero-point energies": {"r²SCAN": 2.46, "r²SCAN+rVV10": 2.48, "PBEsol": 2.57, "RPBE": 2.74}}, "from HF, leaving H₂": {"static": {"r²SCAN": 5.26, "r²SCAN+rVV10": 5.27, "PBEsol": 5.34, "RPBE": 5.4}, "with zero-point energies": {"r²SCAN": 5.2, "r²SCAN+rVV10": 5.21, "PBEsol": 5.29, "RPBE": 5.35}}}, "binding energy, eV": {"static": {"r²SCAN": 3.37, "r²SCAN+rVV10": 3.41, "PBEsol": 3.35, "RPBE": 3.35}, "with zero-point energies": {"r²SCAN": 3.38, "r²SCAN+rVV10": 3.42, "PBEsol": 3.36, "RPBE": 3.36}}, "agreement": "r²SCAN, r²SCAN+rVV10, PBEsol and RPBE put the static binding energy from 3.35 to 3.41 eV, a spread of 2% of r²SCAN's value.", "log₁₀ of the vacancies per host atom that would trap half of the guests": {"100 °C": {"r²SCAN": -46.0, "r²SCAN+rVV10": -46.6, "PBEsol": -45.8, "RPBE": -45.8}, "400 °C": {"r²SCAN": -25.7, "r²SCAN+rVV10": -26.1, "PBEsol": -25.6, "RPBE": -25.6}, "800 °C": {"r²SCAN": -16.3, "r²SCAN+rVV10": -16.5, "PBEsol": -16.2, "RPBE": -16.2}}, "log₁₀ of the solubility in this form, with vacancies in equilibrium": {"under F₂": {"100 °C": {"r²SCAN": -36.7, "r²SCAN+rVV10": -36.9, "PBEsol": -38.2, "RPBE": -40.4}, "400 °C": {"r²SCAN": -21.9, "r²SCAN+rVV10": -22.0, "PBEsol": -22.7, "RPBE": -24.0}, "800 °C": {"r²SCAN": -15.0, "r²SCAN+rVV10": -15.0, "PBEsol": -15.5, "RPBE": -16.3}}, "under HF and H₂": {"100 °C": {"r²SCAN": -74.1, "r²SCAN+rVV10": -74.3, "PBEsol": -75.3, "RPBE": -76.2}, "400 °C": {"r²SCAN": -42.8, "r²SCAN+rVV10": -42.9, "PBEsol": -43.4, "RPBE": -43.9}, "800 °C": {"r²SCAN": -28.2, "r²SCAN+rVV10": -28.2, "PBEsol": -28.6, "RPBE": -28.9}}}, "in r²SCAN": {"form": "The guest lies 1.0 Å from the nearest site, which is one of W. Site with no atom of its own within 0.7 Å: W (1.0 Å from the guest).", "guest's nearest atoms' distances, Å": {"W": [2.1, 2.13, 2.27]}, "guest's Bader charge, e": -0.77, "guest's Bader volume, Å³": 8.9, "quanta of the guest's vibrations, meV": [33, 43, 47], "relaxation volume, Å³": -1.7, "strain energy of the fixed cell, eV": 0.0, "atoms around the guest (x y z from it, Å)": "W -1.87 0.67 -0.67; W -0.63 0.60 1.94; W -0.68 -2.05 0.67; W 1.86 -1.96 -0.59; W -0.68 -2.04 -1.91; W 1.94 -0.73 2.02; W 2.97 0.55 -0.56; W -0.63 0.55 -3.09; W 1.89 1.83 1.97; W -0.67 3.14 0.70"}}}, "run_times": ["a perfect crystal, relaxed in r²SCAN in VASP, 3 runs (1 to 8 atoms): 75 to 435 s each on 32 vCPUs (AMD EPYC).", "a perfect crystal, relaxed in PBEsol in VASP, 2 runs (1 to 8 atoms): 55 to 154 s each on 32 vCPUs (AMD EPYC).", "a perfect crystal, relaxed in RPBE in VASP, 2 runs (1 to 8 atoms): 168 to 237 s each on 32 vCPUs (AMD EPYC, Intel Xeon).", "a perfect crystal, relaxed in r²SCAN+rVV10 in VASP, 2 runs (1 to 8 atoms): 73 to 271 s each on 32 vCPUs (AMD EPYC).", "a reference gas, relaxed in r²SCAN in VASP, with its vibrations, 3 runs (2 atoms): 197 to 355 s each on 16 vCPUs (AMD EPYC, Intel Xeon).", "a reference gas, relaxed in PBEsol in VASP, with its vibrations, 3 runs (2 atoms): 142 to 195 s each on 16 vCPUs (AMD EPYC, Intel Xeon).", "a reference gas, relaxed in RPBE in VASP, with its vibrations, 3 runs (2 atoms): 90 to 153 s each on 16 vCPUs (AMD EPYC).", "a reference gas, relaxed in r²SCAN+rVV10 in VASP, with its vibrations, 3 runs (2 atoms): 550 to 829 s each on 16 vCPUs (AMD EPYC).", "single points in r²SCAN and r²SCAN+rVV10 in VASP, with Bader charges by critic2, and r²SCAN's levels on the fine mesh, 5 runs (127 to 129 atoms): 5,396 to 15,260 s each on 32 vCPUs (AMD EPYC).", "a PBEsol single point in VASP, on the coarse mesh, 5 runs (127 to 129 atoms): 1,559 to 2,803 s each on 16 vCPUs (AMD EPYC, Intel Xeon).", "a RPBE single point in VASP, on the coarse mesh, 5 runs (127 to 129 atoms): 1,948 to 2,465 s each on 16 vCPUs (AMD EPYC, Intel Xeon).", "a search for forms and paths with the learned potential PET-MAD-S 1.6, which only proposes structures (129 atoms): 2,355 s on 8 vCPUs (AMD EPYC).", "a search for forms and paths with the learned potential PET-OMAD-S 1.0, which only proposes structures (129 atoms): 377 s on 8 vCPUs (AMD EPYC).", "the choice of the next runs, with any further paths from the learned potential PET-MAD-S 1.6, 3 runs: 2 s each on 4 vCPUs (AMD EPYC, Intel Xeon).", "a r²SCAN single point in VASP, to screen a proposed structure, 15 runs (127 to 129 atoms): 1,185 to 3,971 s each on 16 vCPUs (AMD EPYC, Intel Xeon).", "a r²SCAN relaxation in VASP, with the guest's force constants, 4 runs (128 to 129 atoms): 5,489 to 10,373 s each on 32 vCPUs (AMD EPYC, Intel Xeon).", "a r²SCAN search for a saddle in VASP, with the guest's force constants and a descent to its ends (129 atoms): 9,765 s on 32 vCPUs (AMD EPYC).", "PBEsol single points in VASP, with and without spin, 3 runs (128 to 129 atoms): 3,339 to 4,758 s each on 16 vCPUs (AMD EPYC, Intel Xeon).", "a search for single sites' forms with the learned potential PET-MAD-S 1.6, which only proposes structures (127 atoms): 372 s on 4 vCPUs (AMD EPYC).", "a search for single sites' forms with the learned potential PET-OMat-S 1.0, which only proposes structures (127 atoms): 322 s on 4 vCPUs (AMD EPYC).", "a r²SCAN relaxation in VASP, 2 runs (127 atoms): 3,703 to 4,200 s each on 32 vCPUs (AMD EPYC).", "a search for the guest's forms at a vacancy with the learned potential PET-MAD-S 1.6, which only proposes structures (128 atoms): 546 s on 8 vCPUs (Intel Xeon).", "a search for the guest's forms at a vacancy with the learned potential PET-OMAD-S 1.0, which only proposes structures (128 atoms): 244 s on 8 vCPUs (AMD EPYC)."]}